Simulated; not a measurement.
{"material": "F-43m DyNiSb(100) on P6₃mc BeO(11-20)", "family": "junctions of semiconductors and insulators", "design": {"substrate": "BeO", "film": "DyNiSb", "fit": 1}, "method": "One abrupt interface between two stoichiometric slabs in vacuum, at 0 K, with the film strained to the substrate. Indices are on the axes of each space group's standard setting. Each crystal was relaxed beforehand in r²SCAN+rVV10 in VASP. The learned potential PET-MAD ranked its faces and endings, and with D3 chose the arrangement, and but for magnetic metals and some other magnets set the film's thinning and inner displacements and each slab's far face, which DFT holds as they are. r²SCAN+rVV10 in our DFT code (PAW, 480 eV, dipole correction) relaxed up to 6 Å on each side of the interface, and the same atoms of each slab alone, for up to three pairs of endings. The values are those of the pair with the highest work of separation less the cost of its two cuts, which is the potential's less what the bare slabs gain in DFT. Band edges are those of the unstrained bulk crystals in HSE06, plus any spin–orbit shift from r²SCAN in VASP, lined up by the atoms' potentials in each slab's middle, and followed to the interface along any field there.", "check_against_measurements": {"summary": "The valence offsets were compared with published measurements on 103 pairs, whatever face was measured, and the conduction offsets on 40, many of them derived from measured gaps. They were 0.91 and 0.93 eV off (root mean square). Half of the valence offsets were within 0.38 eV, but 19 missed by over 1 eV, and the worst by 3.9 eV. Sorted afterwards, those with a face that is said to be made neutral by a partly filled plane, or with a warning of a field, did no better than predicting no change, and those with a gap of over 6 eV were about 1.2 eV off. The work and the dipole are unchecked. About a fifth of the library was added after this comparison: most of its magnets, ordered alloys and semimetals, every crystal of over 24 atoms, and those with Pr, Nd or a noble gas.", "properties": {"valence offset": {"bar": "missed, with a mean error in a change of 0.92 eV, against a bar of 0.35 and 1.76 for predicting no change", "least_change_taken_as_resolved": "0.95 eV"}, "conduction offset": {"bar": "missed, with a mean error in a change of 0.70 eV, against a bar of 0.35 and 1.42 for predicting no change", "least_change_taken_as_resolved": "0.95 eV"}}}, "known_limit": "Where our DFT code holds a lanthanide's 4f shell in the core, it uses pslibrary's PAW files with an added f projector. That projector was set by agreement with VASP, so a repeat in VASP isn't wholly independent.", "warnings": ["The 4f electrons of Dy are held in the core, as for a trivalent atom, by pslibrary's PAW files with an added f projector that was set by agreement with VASP.", "Nothing tests how far the two crystals would react in time, or whether this interface could be grown. Other faces, endings or oxygen contents can give very different values."], "caution": "Some of these results are doubtful; see the notes after them.", "substrate": {"formula": "BeO", "space_group": "P6_3mc", "lattice_lengths_A": [2.689, 2.689, 4.366], "face": "(11-20)", "cells_in_the_ending": 1, "outer_planes_before_relaxing": "Be₂O₂, Be₂O₂ at 1.3 Å, Be₂O₂ at 2.7 Å", "on_the_relaxed_bare_face": "each element's outermost atom lies at a depth of 0.0 Å for O and 0.2 Å for Be", "hse06_gap_eV": 9.59, "r2scan_rvv10_gap_without_spin_orbit_coupling_eV": 8.51, "spin_orbit_coupling_included": false, "bare_ionisation_energy_eV": 8.56, "bare_electron_affinity_eV": -1.03}, "film": {"formula": "DyNiSb", "space_group": "F-43m", "lattice_lengths_A": [6.294, 6.294, 6.294], "face": "(100)", "cells_in_the_ending": 2, "outer_planes_before_relaxing": "Ni, Dy₂Sb₂ at 1.6 Å", "on_the_relaxed_bare_face": "each element's outermost atom lies at a depth of 0.0 Å for Ni, 1.0 Å for Sb and 1.1 Å for Dy", "note": "The lattice lengths are the unstrained crystal's, and the bare levels the strained film's.", "hse06_gap_eV": 0.43, "r2scan_rvv10_gap_without_spin_orbit_coupling_eV": 0.41, "spin_orbit_coupling_included": true, "bare_ionisation_energy_eV": 3.98, "bare_electron_affinity_eV": 3.54}, "fit": "2 cells of DyNiSb(100) on 2 of BeO(11-20), with [001] along [1-101], in 40.7 Å² and 138 atoms; the film is strained by +4.6% and −1.9% in the plane and −0.3% along its normal", "values": {"valence_offset_eV": 5.2, "conduction_offset_eV": -3.96, "work_of_separation_J_per_m2": 0.63, "shortest_distance_across_A": 2.0, "interface_dipole_eV": 0.62, "alignment": "straddling (type I), with the lower conduction edge in DyNiSb and the higher valence edge in DyNiSb"}, "standard_errors": {}, "definitions": {"valence_offset_eV": "The film's valence edge less the substrate's.", "conduction_offset_eV": "The film's conduction edge less the substrate's.", "work_of_separation_J_per_m2": "The energy to part the interface into two relaxed slabs, with the film still strained.", "shortest_distance_across_A": "The shortest distance between an atom of the substrate and one of the film.", "interface_dipole_eV": "How far joining raises the film's levels against the substrate's, from where a common vacuum level puts them."}, "search": ["the learned potential PET-MAD, with D3's dispersion, relaxed 32 placings, and has a work of separation of 0.89 J/m² for this one", "BeO ends, before relaxing and in one cell of its face, in Be₂O₂, Be₂O₂ at 1.3 Å, Be₂O₂ at 2.7 Å", "DyNiSb(100) is made neutral by a partly filled outer plane, and ends, before relaxing and in 2 cells of its face, in Ni, Dy₂Sb₂ at 1.6 Å", "the potential has no spin, and was given Y in place of Dy"], "other_endings": [], "bonding": "shortest distance across 2.00 Å (Ni–O, the film's atom first); contacts within 1.17 times their covalent radii and 0.7 Å of both atoms' shortest: Ni–O 2.5 per nm² at 2.00 Å, Ni–Be 4.9 per nm² at 2.28–2.57 Å", "structure": {"cell_A": [[4.366, 4.657, 0.0], [-4.366, 4.657, 0.0], [0.0, 0.0, 51.2]], "symbols": "Be Be O O Be Be O O Be Be O O Be Be O O Be Be O O Be Be O O Be Be O O Be Be O O Be Be O O Be Be O O Be Be O O Be Be O O Be Be O O Be Be O O Be Be O O Be Be O O Be Be O O Be Be O O Be Be O O Be Be O O Be Be O O Be Be O O Be Be O O Be Be O O Ni Dy Sb Dy Sb Ni Ni Dy Sb Dy Sb Ni Ni Dy Sb Dy Sb Ni Ni Dy Sb Dy Sb Ni Ni Dy Sb Dy Sb Ni Ni Dy Sb Dy Sb Ni Ni Dy Sb Dy Sb Ni", "substrate_atoms": 96, "positions_from_the_learned_potential_A": [[-0.11, 5.27, 6.93], [2.07, 4.05, 6.93], [-1.61, 5.41, 6.75], [0.57, 3.9, 6.75], [0.0, 7.75, 8.01], [-2.18, 6.23, 8.01], [2.72, 3.11, 8.04], [0.54, 1.55, 8.04], [-0.0, 5.43, 9.42], [2.18, 3.89, 9.42], [-1.65, 5.44, 9.4], [0.53, 3.88, 9.4], [-0.0, 7.76, 10.74], [-2.18, 6.21, 10.74], [2.72, 3.1, 10.74], [0.53, 1.55, 10.74], [-0.0, 5.43, 12.08], [2.18, 3.88, 12.08], [-1.65, 5.43, 12.08], [0.53, 3.88, 12.08], [-0.0, 7.76, 13.43], [-2.18, 6.21, 13.43], [2.72, 3.1, 13.43], [0.53, 1.55, 13.43], [-0.0, 5.43, 14.77], [2.18, 3.88, 14.77], [-1.65, 5.43, 14.77], [0.53, 3.88, 14.77], [-0.0, 7.76, 16.11], [-2.18, 6.21, 16.11], [2.72, 3.1, 16.11], [0.53, 1.55, 16.11], [0.0, 5.43, 17.43], [2.18, 3.88, 17.44], [-1.64, 5.43, 17.46], [0.54, 3.88, 17.47], [-0.0, 7.76, 18.77], [-2.19, 6.21, 18.74], [2.72, 3.1, 18.81], [0.54, 1.55, 18.8], [-0.01, 5.42, 20.14], [2.18, 3.89, 20.17], [-1.64, 5.42, 20.15], [0.54, 3.9, 20.16], [-0.11, 7.68, 21.31], [-2.31, 6.37, 21.18], [2.73, 3.05, 21.47], [0.57, 1.59, 21.44], [-0.11, 0.61, 6.93], [-2.29, 4.05, 6.93], [2.76, 5.41, 6.75], [0.57, 8.56, 6.75], [0.0, 3.09, 8.01], [2.19, 6.23, 8.01], [-1.65, 3.11, 8.04], [0.54, 6.21, 8.04], [-0.0, 0.77, 9.42], [-2.19, 3.89, 9.42], [2.72, 5.44, 9.4], [0.53, 8.53, 9.4], [-0.0, 3.1, 10.74], [2.18, 6.21, 10.74], [-1.65, 3.1, 10.74], [0.53, 6.21, 10.74], [-0.0, 0.78, 12.08], [-2.18, 3.88, 12.08], [2.72, 5.43, 12.08], [0.53, 8.54, 12.08], [-0.0, 3.1, 13.43], [2.18, 6.21, 13.43], [-1.65, 3.1, 13.43], [0.53, 6.21, 13.43], [-0.0, 0.78, 14.77], [-2.18, 3.88, 14.77], [2.72, 5.43, 14.77], [0.53, 8.54, 14.77], [-0.0, 3.1, 16.11], [2.18, 6.21, 16.11], [-1.65, 3.1, 16.11], [0.53, 6.21, 16.11], [0.0, 0.78, 17.43], [-2.18, 3.88, 17.44], [2.72, 5.43, 17.46], [0.54, 8.54, 17.47], [-0.0, 3.1, 18.76], [2.18, 6.21, 18.74], [-1.65, 3.1, 18.81], [0.54, 6.21, 18.8], [0.01, 0.77, 20.16], [-2.18, 3.89, 20.17], [2.73, 5.42, 20.14], [0.54, 8.55, 20.16], [-0.08, 2.97, 21.28], [2.09, 6.38, 21.19], [-1.59, 3.06, 21.48], [0.58, 6.27, 21.41], [-1.55, 4.4, 44.45], [-1.54, 6.8, 43.33], [-3.75, 4.41, 43.35], [-1.55, 2.02, 43.33], [0.66, 4.41, 43.35], [0.64, 2.07, 41.73], [0.64, 6.73, 41.72], [0.63, 4.4, 40.21], [-1.54, 2.07, 40.19], [-3.72, 4.4, 40.21], [-1.54, 6.74, 40.19], [-1.55, 4.4, 38.6], [2.82, 4.4, 38.6], [-1.54, 6.73, 37.08], [-3.73, 4.4, 37.06], [-1.54, 2.07, 37.08], [0.64, 4.4, 37.06], [0.64, 2.07, 35.47], [0.64, 6.73, 35.47], [0.64, 4.4, 33.94], [-1.54, 2.07, 33.92], [-3.73, 4.4, 33.94], [-1.54, 6.73, 33.92], [-1.55, 4.4, 32.33], [2.82, 4.4, 32.33], [-1.54, 6.73, 30.81], [-3.73, 4.4, 30.78], [-1.54, 2.07, 30.81], [0.64, 4.4, 30.78], [0.64, 2.07, 29.2], [0.64, 6.73, 29.2], [0.64, 4.41, 27.69], [-1.53, 2.07, 27.64], [-3.73, 4.39, 27.68], [-1.56, 6.73, 27.64], [-1.55, 4.44, 26.08], [2.83, 4.43, 26.08], [-1.68, 6.79, 24.49], [-3.72, 4.34, 24.53], [-1.39, 2.13, 24.49], [0.64, 4.5, 24.55], [0.63, 6.75, 23.33]], "relaxed_positions_A": [[-0.11, 5.27, 6.93], [2.07, 4.05, 6.93], [-1.61, 5.41, 6.75], [0.57, 3.9, 6.75], [0.0, 7.75, 8.01], [-2.18, 6.23, 8.01], [2.72, 3.11, 8.04], [0.54, 1.55, 8.04], [-0.0, 5.43, 9.42], [2.18, 3.89, 9.42], [-1.65, 5.44, 9.4], [0.53, 3.88, 9.4], [-0.0, 7.76, 10.74], [-2.18, 6.21, 10.74], [2.72, 3.1, 10.74], [0.53, 1.55, 10.74], [-0.0, 5.43, 12.08], [2.18, 3.88, 12.08], [-1.65, 5.43, 12.08], [0.53, 3.88, 12.08], [-0.0, 7.76, 13.43], [-2.18, 6.21, 13.43], [2.72, 3.1, 13.43], [0.53, 1.55, 13.43], [-0.0, 5.43, 14.77], [2.18, 3.88, 14.77], [-1.65, 5.43, 14.77], [0.53, 3.88, 14.77], [-0.0, 7.76, 16.11], [-2.18, 6.21, 16.11], [2.72, 3.1, 16.11], [0.53, 1.55, 16.11], [0.0, 5.43, 17.46], [2.18, 3.88, 17.46], [-1.65, 5.43, 17.45], [0.53, 3.88, 17.46], [0.0, 7.76, 18.81], [-2.19, 6.21, 18.78], [2.72, 3.11, 18.81], [0.53, 1.55, 18.79], [-0.01, 5.43, 20.17], [2.18, 3.89, 20.2], [-1.65, 5.42, 20.15], [0.53, 3.9, 20.17], [-0.08, 7.71, 21.4], [-2.3, 6.36, 21.24], [2.73, 3.06, 21.47], [0.56, 1.59, 21.42], [-0.11, 0.61, 6.93], [-2.29, 4.05, 6.93], [2.76, 5.41, 6.75], [0.57, 8.56, 6.75], [0.0, 3.09, 8.01], [2.19, 6.23, 8.01], [-1.65, 3.11, 8.04], [0.54, 6.21, 8.04], [-0.0, 0.77, 9.42], [-2.19, 3.89, 9.42], [2.72, 5.44, 9.4], [0.53, 8.53, 9.4], [-0.0, 3.1, 10.74], [2.18, 6.21, 10.74], [-1.65, 3.1, 10.74], [0.53, 6.21, 10.74], [-0.0, 0.78, 12.08], [-2.18, 3.88, 12.08], [2.72, 5.43, 12.08], [0.53, 8.54, 12.08], [-0.0, 3.1, 13.43], [2.18, 6.21, 13.43], [-1.65, 3.1, 13.43], [0.53, 6.21, 13.43], [-0.0, 0.78, 14.77], [-2.18, 3.88, 14.77], [2.72, 5.43, 14.77], [0.53, 8.54, 14.77], [-0.0, 3.1, 16.11], [2.18, 6.21, 16.11], [-1.65, 3.1, 16.11], [0.53, 6.21, 16.11], [0.0, 0.78, 17.46], [-2.18, 3.88, 17.47], [2.72, 5.43, 17.45], [0.53, 8.54, 17.46], [-0.0, 3.1, 18.8], [2.18, 6.21, 18.78], [-1.65, 3.11, 18.81], [0.53, 6.21, 18.79], [0.0, 0.78, 20.18], [-2.18, 3.89, 20.21], [2.72, 5.42, 20.15], [0.54, 8.56, 20.17], [-0.07, 2.99, 21.35], [2.1, 6.36, 21.25], [-1.59, 3.06, 21.48], [0.57, 6.27, 21.4], [-1.53, 4.41, 44.45], [-1.52, 6.8, 43.33], [-3.74, 4.41, 43.35], [-1.53, 2.02, 43.33], [0.68, 4.41, 43.35], [0.66, 2.08, 41.72], [0.66, 6.74, 41.72], [0.65, 4.41, 40.21], [-1.52, 2.07, 40.18], [-3.7, 4.4, 40.21], [-1.53, 6.74, 40.18], [-1.53, 4.4, 38.6], [2.84, 4.4, 38.6], [-1.52, 6.73, 37.08], [-3.71, 4.4, 37.05], [-1.52, 2.07, 37.08], [0.66, 4.4, 37.05], [0.66, 2.07, 35.46], [0.66, 6.73, 35.46], [0.66, 4.4, 33.94], [-1.52, 2.07, 33.92], [-3.71, 4.4, 33.94], [-1.52, 6.73, 33.92], [-1.53, 4.4, 32.33], [2.84, 4.4, 32.33], [-1.52, 6.73, 30.8], [-3.71, 4.4, 30.78], [-1.52, 2.07, 30.8], [0.66, 4.4, 30.78], [0.66, 2.07, 29.19], [0.66, 6.73, 29.19], [0.66, 4.41, 27.68], [-1.52, 2.08, 27.65], [-3.71, 4.39, 27.68], [-1.53, 6.73, 27.65], [-1.53, 4.42, 26.1], [2.85, 4.42, 26.09], [-1.62, 6.79, 24.57], [-3.71, 4.38, 24.5], [-1.41, 2.13, 24.56], [0.66, 4.47, 24.53], [0.65, 6.75, 23.34]], "largest_force_eV_per_A": 0.032}, "notes_on_the_results": {"warnings": ["The slab of DyNiSb carries a field, by which its levels are put 0.14 eV higher at the interface than in its middle. The values are less sure for that.", "Alone, the slab of DyNiSb has states deep in its gap, as a face that isn't fully reconstructed does. Its bare levels, the dipole and the work may therefore be far from a real surface's, and so may the line-up where the crystals hardly bond.", "The joined cell has next to no gap in r²SCAN, so the offsets depend on how the states there are filled."]}, "run_times": ["structure search with the learned potential PET-MAD and D3 (138 atoms): 311 s on 16 vCPUs (AMD EPYC).", "r²SCAN+rVV10 potentials and edges of a bulk crystal in our DFT code, 2 runs (3 to 4 atoms): 3 to 6 s each on 16 vCPUs (AMD EPYC).", "HSE06 band edges of a bulk crystal in our DFT code (4 atoms): 4 s on 16 vCPUs (AMD EPYC).", "HSE06 band edges of a bulk crystal in our DFT code (3 atoms): 20 s on 16 vCPUs (AMD EPYC).", "r²SCAN+rVV10 relaxation of a slab in our DFT code, 3 runs (42 to 138 atoms): 90 to 712 s each on 16 vCPUs (Intel Xeon).", "r²SCAN+rVV10 single point of a slab in our DFT code, 3 runs (42 to 138 atoms): 47 to 177 s each on 16 vCPUs (Intel Xeon)."]}